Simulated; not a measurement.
{"reaction": "SiHCl3 + In(CH3)3 → SiHCl2CH3 + In(CH3)2Cl", "what": "Exchange of ligands in the gas: Cl on Si changes places with CH3 on the In of In(CH3)3.", "about": "One reaction of two uncharged molecules in the gas. The first is a precursor for atomic layer or chemical vapour deposition, a fragment of one or the product of its earlier exchanges, and the other a co-reactant, etchant, by-product or radical that it may meet. Such reactions run where doses overlap, and are only analogues of those on a surface. The reaction was listed by rule, so the same pair may react faster in another way, and its molecules may never have been made. Each is taken as a monomer, though some, such as BH3 and many of Al's, dimerise. Formulas show which atoms are joined, and no multiple bonds.", "method": {"program": "PySCF 2.15.1, in Gaussian basis sets with density fitting. Elements beyond Kr have scalar-relativistic core potentials, and lighter ones no relativity.", "search": "The learned potential OrbMol-v2 searched each molecule's shapes, conformers and spins. It sought the path from random guesses with the bonds half made, and by drawing the free molecules together, and followed each saddle down on both sides. Isomers of one complex are taken to interconvert freely.", "structures": "The lowest few forms of each molecule and the lowest path's saddles were relaxed in ωB97X-D3(BJ), in def2-TZVP with def2-SVP on C and H. So were that path's intermediates, and the reactants' complex and the deepest one where the potential binds them by over 34 kJ/mol, in one whole spin. That functional also gave the harmonic vibrations (by finite differences), the dipoles, the Mayer bond orders and the Hirshfeld charges, whose free atoms are spherical, spin-restricted Hartree–Fock ones.", "energies": "Single points on those structures in def2-TZVPD, with no counterpoise correction. ωB97M-V is the main method, and each molecule has the spin that is lowest in it. Open shells are unrestricted, and so is a singlet saddle, pair's complex or molecule with a partly filled d shell, where ωB97X-D3(BJ) finds that lower. Those states were tested for stability only in that functional, from which the others start. The d⁰ molecules of Cr, Ru and Os were tested too, unless a doubt says otherwise, but are taken as open shells only where all four functionals prefer that by 8 kJ/mol or more, since exact exchange favours it. Other singlet molecules are restricted and untested. r²SCAN has no exact exchange, and usually puts barriers too low. Spin–orbit coupling is left out, but for the levels of free O, OH and halogen atoms, which are from separate first-order PBE0 runs in our DFT code.", "CCSD(T)": "On restricted Hartree–Fock orbitals with a frozen core, in def2-TZVPP, plus MP2's change on going to def2-QZVPP. It isn't extrapolated to a complete basis. Transition metals' outer s and p shells, and the d shells of Ga to Br and In to I, are correlated in these valence bases with no counterpoise correction, which overbinds their saddles and complexes (by up to 26 kJ/mol, or 39%, in a few tests in MP2).", "thermal_terms": "Ideal gases at 1 bar, of rigid rotors with unscaled harmonic vibrations, each in one conformer. The entropy of modes under about 100 cm⁻¹ is damped by Grimme's formula. All the methods share these terms.", "rates": "Transition-state theory from the free reactants over each saddle, with Eckart's tunnelling. That is in series with their meeting, as hard spheres 5 Å across, and with the products' parting, by detailed balance with such a meeting (or for a single product, with its falling apart at kT/h). They're forward rates, in the limit of high pressure, with any complex in a steady state. An error of 10 kJ/mol changes one eightfold at 300 °C. The shared entropies' error can be tenfold too, and isn't in the spread."}, "known_errors": ["Against measurements on small molecules, ωB97M-V missed three of our five marks. Its reaction enthalpies are off by 7 kJ/mol on average (8%) in 27 cases with no transition metal, which passed, and by 20 (24%) in 14 with one, which missed. Its 16 rates of abstraction are off threefold on average, which passed. Its 12 other rates are off twentyfold, and their changes between like cases by 106%, which missed. The worst are its only two of transition metals: Ti(NMe2)4 with NH3 is ten million times too slow, for no known reason, and Fe(CO)4 with H2, which changes spin, 20,000 times too fast. Its 20 activation energies are off by 7 kJ/mol (42%), which missed. In that order CCSD(T), which lacks that Ti case, is off by 6%, 16%, elevenfold, eightfold and 21%. Four more cases have no calculated rate. Nearly all the rates are of silanes and germanes, and none is of Mo, W, Ru, Rh or Ir, nor of an exchange between centres, a silylation, an addition to an oxo or a transfer of O.", "In 47 random cases with a rate, most of them small, a separate search from other random starts gave one over ten times higher in 1 (2%), by 300,000 times, and over ten times lower in 2.", "DFT refines only the potential's lowest saddle for a stage, unless that fails. "], "molecules": {"SiHCl3": {"spin": "singlet", "reacting_bonds": ["Si–Cl 2.03 Å, order 1.22"], "charges_e": ["Si +0.35"], "dipole_D": 0.83, "symmetry_number": 3}, "In(CH3)3": {"spin": "singlet", "reacting_bonds": ["In–C 2.15 Å, order 1.03"], "charges_e": ["In +0.60"], "dipole_D": 0.01, "symmetry_number": 6}, "SiHCl2CH3": {"spin": "singlet", "reacting_bonds": ["Si–C 1.85 Å, order 1.15"], "charges_e": ["Si +0.36"], "dipole_D": 2.09, "symmetry_number": 1}, "In(CH3)2Cl": {"spin": "singlet", "reacting_bonds": ["In–Cl 2.36 Å, order 0.92"], "charges_e": ["In +0.62"], "dipole_D": 3.84, "symmetry_number": 2}}, "reaction_enthalpy_at_298_K_kJ_mol": {"ωB97M-V": -82.7, "PW6B95-D3(BJ)": -85.4, "PBE0-D3(BJ)": -85.9, "r²SCAN-D4": -87.6, "CCSD(T)": -80.9, "range": "6.7 kJ/mol, 8% of their mean size", "signs": "agree"}, "of_which_zero_point_kJ_mol": 5.0, "reaction_entropy_at_298_K_J_mol_K": -1.5, "ωB97M-V_reaction_free_energy_at_1_bar_kJ_mol": {"100 °C": -82.4, "200 °C": -82.6, "300 °C": -82.9, "400 °C": -83.1}, "paths": [{"whole_spin": "singlet", "tries": 128, "path": "The lowest found. A lower one may exist.", "stages": [{"saddle_between": "the reactants' complex and the products' complex, by descents on the potential, whose saddle is like this one", "imaginary_mode_cm-1": "197i", "enthalpy_over_the_free_reactants_at_298_K_kJ_mol": {"ωB97M-V": 73.4, "PW6B95-D3(BJ)": 69.2, "PBE0-D3(BJ)": 68.1, "r²SCAN-D4": 68.3, "CCSD(T)": 73.2, "range": "5.3 kJ/mol, 8% of their mean size", "signs": "agree"}, "of_which_zero_point_kJ_mol": 7.7, "entropy_at_298_K_J_mol_K": -197.2, "parting": ["Si–Cl 2.14 Å, order 0.90", "In–C 2.33 Å, order 0.51"], "forming": ["Si–C 2.27 Å, order 0.60", "In–Cl 2.60 Å, order 0.33"], "charge_on_the_first_reactants_atoms_e": -0.12, "structure_Å": "Cl 0.00 0.00 0.00; Si 1.86 1.03 0.28; H 2.98 0.52 -0.52; Cl 1.67 2.80 1.33; Cl 2.36 -0.15 1.97; In -0.57 2.12 -1.40; C -1.05 1.24 -3.28; H -0.92 1.97 -4.09; H -0.39 0.39 -3.46; H -2.09 0.89 -3.30; C -1.43 3.47 -0.01; H -1.44 3.01 0.99; H -2.46 3.73 -0.29; H -0.82 4.38 0.05; C 1.74 2.26 -1.63; H 2.00 1.57 -2.45; H 1.34 3.19 -2.10; H 2.68 2.66 -1.22"}], "lowest_complexes_found": [{"what": "the products' complex", "enthalpy_over_the_free_reactants_at_298_K_kJ_mol": {"ωB97M-V": -118.0, "PW6B95-D3(BJ)": -118.5, "PBE0-D3(BJ)": -119.2, "r²SCAN-D4": -120.5, "range": "2.5 kJ/mol, 2% of their mean size", "signs": "agree"}, "entropy_at_298_K_J_mol_K": -161.7, "parting": ["Si–Cl 3.48 Å, order 0.05", "In–C 4.72 Å, order 0.00"], "forming": ["Si–C 1.84 Å, order 1.19", "In–Cl 2.40 Å, order 0.80"], "other_bonds_between_the_two": ["Cl–In 2.83 Å, order 0.21"], "charge_on_the_first_reactants_atoms_e": -0.18}]}], "rates": {"°C": [100, 200, 300, 400], "log10_rate_constant_cm3_per_molecule_and_s": {"ωB97M-V": [-27.0, -24.6, -23.0, -21.9], "PW6B95-D3(BJ)": [-26.4, -24.1, -22.6, -21.6], "PBE0-D3(BJ)": [-26.2, -24.0, -22.5, -21.5], "r²SCAN-D4": [-26.3, -24.0, -22.6, -21.5], "CCSD(T)": [-26.9, -24.6, -23.0, -21.9], "range": [0.8, 0.6, 0.5, 0.4]}, "ωB97M-V_log10_chance_per_collision": [-17.4, -15.1, -13.5, -12.4], "ωB97M-V_limited_at_300_°C_by": "a saddle", "ωB97M-V_tunnelling_factor_at_the_highest_saddle": [1.0, 1.0, 1.0, 1.0]}, "run_times": ["search over shapes, conformers and spins, with the learned potential OrbMol-v2, 4 runs (5 to 13 atoms): 15 to 24 s each on 4 vCPUs (AMD EPYC).", "ωB97X-D3(BJ) relaxations and vibrations, and single points in four functionals, in PySCF (5 atoms): 83 s on 8 vCPUs (Intel Xeon).", "ωB97X-D3(BJ) relaxations and vibrations, and single points in four functionals, in PySCF, 3 runs (8 to 13 atoms): 168 to 356 s each on 4 vCPUs (AMD EPYC).", "search for a reaction's path, with the learned potential OrbMol-v2, 2 runs (18 atoms): 224 to 603 s each on 16 vCPUs (AMD EPYC, Intel Xeon).", "ωB97X-D3(BJ) saddle search and vibrations, and single points in four functionals, in PySCF (18 atoms): 1,289 s on 8 vCPUs (AMD EPYC).", "ωB97X-D3(BJ) relaxation of a complex, its vibrations, and single points in four functionals, in PySCF (18 atoms): 1,314 s on 8 vCPUs (AMD EPYC).", "CCSD(T) in a triple-zeta basis, and MP2 in that and a quadruple-zeta one, in PySCF (18 atoms): 6,923 s on 32 vCPUs (AMD EPYC).", "CCSD(T) in a triple-zeta basis, and MP2 in that and a quadruple-zeta one, in PySCF (5 atoms): 143 s on 4 vCPUs (AMD EPYC).", "CCSD(T) in a triple-zeta basis, and MP2 in that and a quadruple-zeta one, in PySCF, 3 runs (8 to 13 atoms): 189 to 517 s each on 8 vCPUs (AMD EPYC)."]}